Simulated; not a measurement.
{"material": "Pnma Ca₂Si(001) on I4/mmm Nd₂O₂Te(101)", "family": "junctions of semiconductors and insulators", "design": {"substrate": "Nd2O2Te", "film": "Ca2Si", "fit": 1}, "method": "One abrupt interface between two stoichiometric slabs in vacuum, at 0 K, with the film strained to the substrate. Indices are on the axes of each space group's standard setting. Each crystal was relaxed beforehand in r²SCAN+rVV10 in VASP. The learned potential PET-MAD ranked its faces and endings, and with D3 chose the arrangement, and but for magnetic metals and some other magnets set the film's thinning and inner displacements and each slab's far face, which DFT holds as they are. r²SCAN+rVV10 in our DFT code (PAW, 480 eV, dipole correction) relaxed up to 6 Å on each side of the interface, and the same atoms of each slab alone, for up to three pairs of endings. The values are those of the pair with the highest work of separation less the cost of its two cuts, which is the potential's less what the bare slabs gain in DFT. Band edges are those of the unstrained bulk crystals in HSE06, plus any spin–orbit shift from r²SCAN in VASP, lined up by the atoms' potentials in each slab's middle, and followed to the interface along any field there.", "check_against_measurements": {"summary": "The valence offsets were compared with published measurements on 103 pairs, whatever face was measured, and the conduction offsets on 40, many of them derived from measured gaps. They were 0.91 and 0.93 eV off (root mean square). Half of the valence offsets were within 0.38 eV, but 19 missed by over 1 eV, and the worst by 3.9 eV. Sorted afterwards, those with a face that is said to be made neutral by a partly filled plane, or with a warning of a field, did no better than predicting no change, and those with a gap of over 6 eV were about 1.2 eV off. The work and the dipole are unchecked. About a fifth of the library was added after this comparison: most of its magnets, ordered alloys and semimetals, every crystal of over 24 atoms, and those with Pr, Nd or a noble gas.", "properties": {"valence offset": {"bar": "missed, with a mean error in a change of 0.92 eV, against a bar of 0.35 and 1.76 for predicting no change", "least_change_taken_as_resolved": "0.95 eV"}, "conduction offset": {"bar": "missed, with a mean error in a change of 0.70 eV, against a bar of 0.35 and 1.42 for predicting no change", "least_change_taken_as_resolved": "0.95 eV"}}}, "warnings": ["The 4f electrons of Nd are held in the core, as for a trivalent atom, by pslibrary's PAW files with an added f projector that was set by agreement with VASP.", "In real Nd₂O₂Te, 4f levels can lie inside this gap, which may then be narrower, and neither code has them.", "Nothing tests how far the two crystals would react in time, or whether this interface could be grown. Other faces, endings or oxygen contents can give very different values."], "caution": "Some of these results are doubtful; see the notes after them.", "substrate": {"formula": "Nd2O2Te", "space_group": "I4/mmm", "lattice_lengths_A": [4.046, 4.046, 12.863], "face": "(101)", "cells_in_the_ending": 1, "outer_planes_before_relaxing": "Nd, O at 0.3 Å, Te at 1.3 Å, O at 2.3 Å", "on_the_relaxed_bare_face": "each element's outermost atom lies at a depth of 0.0 Å for Nd, 0.0 Å for O and 1.1 Å for Te", "hse06_gap_eV": 2.17, "r2scan_rvv10_gap_without_spin_orbit_coupling_eV": 1.97, "spin_orbit_coupling_included": true, "bare_ionisation_energy_eV": 3.16, "bare_electron_affinity_eV": 0.99}, "film": {"formula": "Ca2Si", "space_group": "Pnma", "lattice_lengths_A": [7.59, 4.809, 8.998], "face": "(001)", "cells_in_the_ending": 1, "outer_planes_before_relaxing": "Ca, CaSi at 0.8 Å, CaSi at 2.4 Å", "on_the_relaxed_bare_face": "each element's outermost atom lies at a depth of 0.0 Å for Ca and 0.6 Å for Si", "note": "The lattice lengths are the unstrained crystal's, and the bare levels the strained film's.", "hse06_gap_eV": 0.68, "r2scan_rvv10_gap_without_spin_orbit_coupling_eV": 0.5, "spin_orbit_coupling_included": false, "bare_ionisation_energy_eV": 2.79, "bare_electron_affinity_eV": 2.11}, "fit": "3 cells of Ca₂Si(001) on 4 of Nd₂O₂Te(101), with [110] along [13-1], in 109.1 Å² and 190 atoms; the film is strained by +2.1% and −2.4% in the plane and +0.4% along its normal", "values": {"valence_offset_eV": 2.01, "conduction_offset_eV": 0.52, "work_of_separation_J_per_m2": 0.9, "shortest_distance_across_A": 2.28, "interface_dipole_eV": 1.64, "alignment": "staggered (type II), with the lower conduction edge in Nd₂O₂Te and the higher valence edge in Ca₂Si"}, "standard_errors": {}, "definitions": {"valence_offset_eV": "The film's valence edge less the substrate's.", "conduction_offset_eV": "The film's conduction edge less the substrate's.", "work_of_separation_J_per_m2": "The energy to part the interface into two relaxed slabs, with the film still strained.", "shortest_distance_across_A": "The shortest distance between an atom of the substrate and one of the film.", "interface_dipole_eV": "How far joining raises the film's levels against the substrate's, from where a common vacuum level puts them."}, "search": ["the learned potential PET-MAD, with D3's dispersion, relaxed 32 placings, and has a work of separation of 0.86 J/m² for this one", "Nd₂O₂Te ends, before relaxing and in one cell of its face, in Nd, O at 0.3 Å, Te at 1.3 Å, O at 2.3 Å", "Ca₂Si ends, before relaxing and in one cell of its face, in Ca, CaSi at 0.8 Å, CaSi at 2.4 Å", "the potential has no spin, and was given La in place of Nd"], "other_endings": [], "bonding": "shortest distance across 2.28 Å (Ca–O, the film's atom first); contacts within 1.17 times their covalent radii and 0.7 Å of both atoms' shortest: Ca–O 4.6 per nm² at 2.28–2.48 Å, Si–Nd 1.8 per nm² at 2.87–2.98 Å, Ca–Nd 1.8 per nm² at 3.50–3.97 Å, Ca–Te 0.9 per nm² at 3.53 Å", "structure": {"cell_A": [[-6.068, 6.742, 0.0], [-10.114, -6.742, 0.0], [0.0, 0.0, 56.0]], "symbols": "Nd O Te O Nd Nd O Te O Nd Nd O Te O Nd Nd O Te O Nd Nd O Te O Nd Nd O Te O Nd Nd O Te O Nd Nd O Te O Nd Nd O Te O Nd Nd O Te O Nd Nd O Te O Nd Nd O Te O Nd Nd O Te O Nd Nd O Te O Nd Nd O Te O Nd Nd O Te O Nd Nd O Te O Nd Nd O Te O Nd Nd O Te O Nd Nd O Te O Nd Ca Si Ca Ca Si Ca Ca Si Ca Ca Si Ca Ca Si Ca Ca Si Ca Ca Si Ca Ca Si Ca Ca Si Ca Ca Si Ca Ca Si Ca Ca Si Ca Ca Si Ca Ca Si Ca Ca Si Ca Ca Si Ca Ca Si Ca Ca Si Ca Ca Si Ca Ca Si Ca Ca Si Ca Ca Si Ca Ca Si Ca Ca Si Ca Ca Si Ca Ca Si Ca Ca Si Ca Ca Si Ca Ca Si Ca Ca Si Ca", "substrate_atoms": 100, "positions_from_the_learned_potential_A": [[-12.14, 0.42, 7.52], [-10.11, 1.44, 7.66], [-6.07, -2.01, 8.6], [-12.14, 1.11, 9.64], [-10.11, 2.29, 9.91], [-4.05, -0.62, 11.28], [-10.11, 0.57, 11.59], [-6.07, -3.1, 12.61], [-4.05, -0.03, 13.57], [-10.11, 1.08, 13.92], [-4.05, -1.75, 15.15], [-6.07, -0.64, 15.5], [-12.14, 2.43, 16.47], [-4.05, -1.25, 17.43], [-6.07, -0.14, 17.78], [-10.11, 3.78, 19.01], [-6.07, -1.85, 19.36], [-12.14, 1.21, 20.33], [-4.05, -2.44, 21.42], [-6.08, -1.27, 21.64], [-10.13, 2.64, 23.14], [-6.12, -2.95, 23.36], [-12.19, 0.2, 24.69], [-10.2, 3.57, 25.43], [-6.19, -2.09, 25.47], [-8.09, 0.42, 7.52], [-6.07, 1.44, 7.66], [-8.09, 4.73, 8.6], [-8.09, 1.11, 9.64], [-6.07, 2.29, 9.91], [-6.07, 6.12, 11.28], [-6.07, 0.57, 11.59], [-8.09, 3.64, 12.61], [-6.07, 6.71, 13.57], [-6.07, 1.08, 13.92], [-6.07, 4.99, 15.15], [-2.02, -0.64, 15.5], [-8.09, 2.43, 16.47], [-6.07, 5.5, 17.43], [-2.02, -0.14, 17.78], [-6.07, 3.78, 19.01], [-8.09, 4.89, 19.36], [-8.09, 1.21, 20.33], [-6.08, 4.31, 21.31], [-2.03, -1.28, 21.67], [-6.1, 2.48, 22.72], [-8.01, 3.69, 23.31], [-8.07, 0.2, 24.27], [-5.87, 3.45, 26.3], [-7.95, 4.38, 25.57], [-4.05, 0.42, 7.52], [-2.02, 1.44, 7.66], [-14.16, -2.01, 8.6], [-4.04, 1.11, 9.64], [-12.14, -4.45, 9.91], [-12.14, -0.62, 11.28], [-2.02, 0.57, 11.59], [-4.05, 3.64, 12.61], [-12.14, -0.03, 13.57], [-2.02, 1.08, 13.92], [-12.14, -1.75, 15.15], [-14.16, -0.64, 15.5], [-4.05, 2.43, 16.47], [-12.14, -1.25, 17.43], [-14.16, -0.14, 17.78], [-12.14, -2.97, 19.01], [-14.16, -1.85, 19.36], [-4.05, 1.21, 20.33], [-12.13, -2.39, 21.36], [-14.17, -1.24, 21.63], [-12.09, -4.2, 22.85], [-4.12, 3.7, 23.23], [-4.12, 0.29, 24.49], [-12.12, -3.56, 25.1], [-3.95, 4.32, 25.34], [-10.11, -6.32, 7.52], [-8.09, -5.31, 7.66], [-10.11, -2.01, 8.6], [-10.11, -5.63, 9.64], [-8.09, -4.45, 9.91], [-8.09, -0.62, 11.28], [-14.16, 0.57, 11.59], [-10.11, -3.1, 12.61], [-8.09, -0.03, 13.57], [-14.16, 1.08, 13.92], [-8.09, -1.75, 15.15], [-10.11, -0.64, 15.5], [-10.11, -4.31, 16.47], [-8.09, -1.25, 17.43], [-10.11, -0.14, 17.78], [-8.09, -2.97, 19.01], [-10.11, -1.85, 19.36], [-10.11, -5.53, 20.33], [-8.08, -2.46, 21.36], [-10.08, -1.25, 21.65], [-8.09, -4.17, 23.02], [-10.06, -3.02, 23.27], [-10.09, -6.7, 24.31], [-8.07, -3.36, 25.57], [-10.1, -2.26, 25.5], [-12.94, -2.83, 48.48], [-5.07, 2.14, 47.86], [-10.61, -5.98, 47.85], [-5.25, 4.65, 46.37], [-10.82, -3.47, 46.19], [-3.38, 1.63, 45.48], [-9.76, -6.24, 44.17], [-4.38, 4.38, 43.55], [-11.54, -3.25, 43.24], [-4.36, 1.92, 41.91], [-1.41, 1.03, 41.59], [-6.11, 4.9, 40.98], [-12.52, -2.96, 39.65], [-5.12, 2.16, 39.03], [-10.76, -5.95, 38.72], [-5.14, 4.61, 37.39], [-10.78, -3.49, 37.08], [-3.38, 1.63, 36.46], [-9.79, -6.23, 35.13], [-4.38, 4.38, 34.51], [-11.54, -3.25, 34.2], [-4.36, 1.92, 32.87], [-1.41, 1.03, 32.56], [-6.15, 4.94, 31.93], [-12.6, -2.91, 30.6], [-5.2, 2.26, 30.12], [-0.77, 0.85, 29.74], [-5.39, 4.64, 28.37], [-10.87, -3.32, 28.27], [-1.97, 1.38, 26.52], [-11.59, 1.66, 48.48], [-13.83, -0.11, 47.86], [-9.26, -1.49, 47.85], [-7.94, -4.34, 46.37], [-9.47, 1.02, 46.19], [-12.14, -0.62, 45.48], [-8.41, -1.75, 44.17], [-7.07, -4.61, 43.55], [-10.19, 1.24, 43.24], [-13.12, -0.33, 41.91], [-10.17, -1.21, 41.59], [-8.81, -4.09, 40.98], [-11.17, 1.53, 39.65], [-13.88, -0.09, 39.03], [-9.42, -1.46, 38.72], [-7.83, -4.38, 37.39], [-9.44, 1.0, 37.08], [-12.15, -0.62, 36.46], [-8.44, -1.74, 35.13], [-7.07, -4.61, 34.51], [-10.19, 1.24, 34.2], [-13.12, -0.33, 32.87], [-10.17, -1.21, 32.56], [-8.8, -4.16, 31.81], [-11.05, 1.43, 30.74], [-13.98, -0.02, 29.96], [-8.97, -1.56, 29.65], [-8.18, -4.48, 27.69], [-9.09, 0.86, 28.26], [-11.79, -0.41, 27.97], [-4.17, -0.58, 48.48], [-6.42, -2.35, 47.86], [-7.92, 3.0, 47.85], [-6.6, 0.15, 46.37], [-2.06, -1.22, 46.19], [-4.73, -2.87, 45.48], [-7.06, 2.75, 44.17], [-5.73, -0.12, 43.55], [-2.78, -1.0, 43.24], [-5.71, -2.58, 41.91], [-8.83, 3.28, 41.59], [-7.46, 0.41, 40.98], [-3.75, -0.72, 39.65], [-6.47, -2.34, 39.03], [-8.07, 3.04, 38.72], [-6.49, 0.12, 37.39], [-2.02, -1.24, 37.08], [-4.73, -2.86, 36.46], [-7.09, 2.76, 35.13], [-5.73, -0.12, 34.51], [-2.78, -1.0, 34.2], [-5.71, -2.58, 32.87], [-8.83, 3.28, 32.56], [-7.47, 0.52, 31.89], [-4.09, -0.6, 30.35], [-6.33, -2.75, 29.75], [-8.03, 3.06, 29.83], [-6.22, 1.39, 27.31], [-2.18, -1.2, 28.27], [-10.37, 3.29, 27.71]], "relaxed_positions_A": [[-12.14, 0.42, 7.52], [-10.11, 1.44, 7.66], [-6.07, -2.01, 8.6], [-12.14, 1.11, 9.64], [-10.11, 2.29, 9.91], [-4.05, -0.62, 11.28], [-10.11, 0.57, 11.59], [-6.07, -3.1, 12.61], [-4.05, -0.03, 13.57], [-10.11, 1.08, 13.92], [-4.05, -1.75, 15.15], [-6.07, -0.64, 15.5], [-12.14, 2.43, 16.47], [-4.05, -1.25, 17.43], [-6.07, -0.14, 17.78], [-10.11, 3.78, 19.01], [-6.07, -1.85, 19.36], [-12.14, 1.21, 20.33], [-4.04, -2.48, 21.37], [-6.08, -1.34, 21.62], [-10.11, 2.69, 23.18], [-6.11, -2.97, 23.3], [-12.15, 0.13, 24.43], [-10.19, 3.6, 25.34], [-6.2, -2.07, 25.36], [-8.09, 0.42, 7.52], [-6.07, 1.44, 7.66], [-8.09, 4.73, 8.6], [-8.09, 1.11, 9.64], [-6.07, 2.29, 9.91], [-6.07, 6.12, 11.28], [-6.07, 0.57, 11.59], [-8.09, 3.64, 12.61], [-6.07, 6.71, 13.57], [-6.07, 1.08, 13.92], [-6.07, 4.99, 15.15], [-2.02, -0.64, 15.5], [-8.09, 2.43, 16.47], [-6.07, 5.5, 17.43], [-2.02, -0.14, 17.78], [-6.07, 3.78, 19.01], [-8.09, 4.89, 19.36], [-8.09, 1.21, 20.33], [-6.07, 4.28, 21.26], [-2.02, -1.35, 21.65], [-6.09, 2.5, 22.73], [-7.99, 3.67, 23.27], [-8.07, 0.15, 24.08], [-5.83, 3.46, 26.16], [-7.91, 4.41, 25.55], [-4.05, 0.42, 7.52], [-2.02, 1.44, 7.66], [-14.16, -2.01, 8.6], [-4.04, 1.11, 9.64], [-12.14, -4.45, 9.91], [-12.14, -0.62, 11.28], [-2.02, 0.57, 11.59], [-4.05, 3.64, 12.61], [-12.14, -0.03, 13.57], [-2.02, 1.08, 13.92], [-12.14, -1.75, 15.15], [-14.16, -0.64, 15.5], [-4.05, 2.43, 16.47], [-12.14, -1.25, 17.43], [-14.16, -0.14, 17.78], [-12.14, -2.97, 19.01], [-14.16, -1.85, 19.36], [-4.05, 1.21, 20.33], [-12.14, -2.42, 21.31], [-14.17, -1.29, 21.6], [-12.11, -4.17, 22.85], [-4.13, 3.69, 23.18], [-4.1, 0.21, 24.24], [-12.16, -3.58, 25.06], [-3.93, 4.39, 25.28], [-10.11, -6.32, 7.52], [-8.09, -5.31, 7.66], [-10.11, -2.01, 8.6], [-10.11, -5.63, 9.64], [-8.09, -4.45, 9.91], [-8.09, -0.62, 11.28], [-14.16, 0.57, 11.59], [-10.11, -3.1, 12.61], [-8.09, -0.03, 13.57], [-14.16, 1.08, 13.92], [-8.09, -1.75, 15.15], [-10.11, -0.64, 15.5], [-10.11, -4.31, 16.47], [-8.09, -1.25, 17.43], [-10.11, -0.14, 17.78], [-8.09, -2.97, 19.01], [-10.11, -1.85, 19.36], [-10.11, -5.53, 20.33], [-8.09, -2.5, 21.31], [-10.09, -1.32, 21.64], [-8.1, -4.13, 23.06], [-10.09, -3.04, 23.23], [-10.11, -6.71, 24.17], [-8.07, -3.38, 25.42], [-10.11, -2.28, 25.46], [-12.96, -2.81, 48.39], [-5.09, 2.16, 47.77], [-10.63, -5.96, 47.76], [-5.27, 4.67, 46.27], [-10.84, -3.45, 46.1], [-3.4, 1.65, 45.39], [-9.78, -6.22, 44.08], [-4.4, 4.4, 43.46], [-11.56, -3.23, 43.14], [-4.38, 1.94, 41.82], [-1.43, 1.06, 41.5], [-6.13, 4.92, 40.88], [-12.53, -2.94, 39.56], [-5.14, 2.18, 38.94], [-10.78, -5.93, 38.62], [-5.16, 4.63, 37.29], [-10.8, -3.47, 36.98], [-3.4, 1.65, 36.36], [-9.81, -6.21, 35.04], [-4.4, 4.4, 34.42], [-11.56, -3.23, 34.11], [-4.38, 1.94, 32.78], [-1.43, 1.06, 32.46], [-6.16, 4.94, 31.89], [-12.62, -2.92, 30.5], [-5.24, 2.27, 30.02], [-0.75, 0.85, 29.66], [-5.41, 4.62, 28.3], [-10.85, -3.3, 28.16], [-2.04, 1.39, 26.48], [-11.61, 1.69, 48.39], [-13.85, -0.09, 47.77], [-9.28, -1.47, 47.76], [-7.96, -4.32, 46.27], [-9.49, 1.04, 46.1], [-12.16, -0.6, 45.39], [-8.43, -1.73, 44.08], [-7.09, -4.59, 43.46], [-10.21, 1.27, 43.14], [-13.14, -0.31, 41.82], [-10.19, -1.19, 41.5], [-8.83, -4.07, 40.88], [-11.19, 1.55, 39.56], [-13.9, -0.07, 38.94], [-9.43, -1.43, 38.62], [-7.85, -4.36, 37.29], [-9.46, 1.02, 36.98], [-12.17, -0.59, 36.36], [-8.46, -1.72, 35.04], [-7.09, -4.59, 34.42], [-10.21, 1.27, 34.11], [-13.14, -0.31, 32.78], [-10.19, -1.19, 32.46], [-8.85, -4.12, 31.79], [-11.06, 1.45, 30.65], [-14.0, -0.02, 29.83], [-8.94, -1.53, 29.57], [-8.13, -4.43, 27.65], [-9.12, 0.85, 28.1], [-11.78, -0.41, 27.9], [-4.19, -0.56, 48.39], [-6.44, -2.33, 47.77], [-7.94, 3.03, 47.76], [-6.61, 0.17, 46.27], [-2.08, -1.2, 46.1], [-4.74, -2.85, 45.39], [-7.08, 2.77, 44.08], [-5.74, -0.1, 43.46], [-2.79, -0.98, 43.14], [-5.73, -2.56, 41.82], [-8.84, 3.3, 41.5], [-7.48, 0.43, 40.88], [-3.77, -0.7, 39.56], [-6.49, -2.32, 38.94], [-8.09, 3.06, 38.62], [-6.51, 0.14, 37.29], [-2.04, -1.22, 36.98], [-4.75, -2.84, 36.36], [-7.11, 2.78, 35.04], [-5.74, -0.1, 34.42], [-2.79, -0.98, 34.11], [-5.73, -2.56, 32.78], [-8.84, 3.3, 32.46], [-7.48, 0.56, 31.86], [-4.1, -0.57, 30.27], [-6.3, -2.72, 29.61], [-8.06, 3.08, 29.74], [-6.25, 1.39, 27.3], [-2.19, -1.17, 28.15], [-10.35, 3.33, 27.6]], "largest_force_eV_per_A": 0.04}, "notes_on_the_results": {"warnings": ["The joined cell has rearranged, moving an atom of Ca in Ca₂Si by 1.6 Å, and another search could end elsewhere."]}, "run_times": ["structure search with the learned potential PET-MAD and D3 (190 atoms): 164 s on 16 vCPUs (Intel Xeon).", "r²SCAN+rVV10 potentials and edges of a bulk crystal in our DFT code, 2 runs (5 to 12 atoms): 7 to 9 s each on 16 vCPUs (AMD EPYC, Intel Xeon).", "HSE06 band edges of a bulk crystal in our DFT code (5 atoms): 28 s on 16 vCPUs (AMD EPYC).", "HSE06 band edges of a bulk crystal in our DFT code (12 atoms): 19 s on 16 vCPUs (Intel Xeon).", "r²SCAN+rVV10 relaxation of a slab in our DFT code, 3 runs (90 to 190 atoms): 40 to 549 s each on 16 vCPUs (AMD EPYC).", "r²SCAN+rVV10 single point of a slab in our DFT code, 3 runs (90 to 190 atoms): 33 to 479 s each on 16 vCPUs (AMD EPYC)."]}